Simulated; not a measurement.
{"property": "nucleation of a metal on a surface: a small cluster, flat against heaped", "metal": "Cu", "atoms": 6, "substrate": "bare wurtzite ZnO(10-10)", "series": ["Cu clusters on bare wurtzite ZnO(10-10), by the number of atoms", "Clusters of 6 atoms on bare wurtzite ZnO(10-10), by the metal", "Clusters of 6 Cu atoms, by the substrate"], "slab": "The slab was cut from the bulk crystal, with 4 bilayers, of which the lowest 2 are held. Its back is bare and relaxed. Its cell has 128 atoms.", "method": "Plane-wave PAW DFT, with a dipole correction, a 2×2 k-mesh shifted off Γ and 0.03 eV of Gaussian smearing, from which the energies are extrapolated to none. r²SCAN+rVV10 (cutoff 570 eV) chose the structures. PBEsol (510 eV) and rev-vdW-DF2 (510 eV) relaxed those again wherever they give a value, with no wider search. All are on r²SCAN+rVV10's lattice. HSE06+D3(BJ) (510 eV) gives single points on r²SCAN+rVV10's structures. In the DFT code each final energy had a search for lower electronic states with collinear spins, which doesn't try every magnetic order. There is no spin–orbit, zero-point or thermal term, and no vibrations were calculated. The free atom is in each method's lowest state, which needn't be the real atom's.", "search": "The learned potentials PET-MAD-S v1.6.0 and PET-OMat-S v1.0.0 (with D3) and a third one relaxed 490 random, grown and altered starts, and any that split or came within 4.3 Å of its periodic image was dropped. r²SCAN+rVV10 at 450 eV on a 1×1 k-mesh shifted off Γ began to relax 22 of their low structures, and went on with 8, of which 2 had the full settings. A potential also chose some of the relaxations' steps, but every structure here ends on DFT's own forces (at most 0.06 eV/Å, or 0.08 in the other relaxed methods).", "definitions": "A cluster is heaped if an atom sits on top of others, or stands over 1.2 Å above one and clearly further from the slab, so an upright one counts. Any other is called flat, and can be tilted, puckered or even three-dimensional. Either may be a saddle. One under which a bond of the slab has parted counts apart, as reacted. Reactions, alloying and defects weren't searched for. But for their difference, the energies are of the lower of flat and heaped, and a positive binding is a gain.", "known_errors": "This method missed our own marks against measurements. In r²SCAN+rVV10, dimers' binding on metals had a median error of 47% (0.09 eV; always guessing the measured median gives 34%), too strong in 6 of 14, with the right sign in 10 of 11 changes over 0.1 eV. Lone atoms' binding, nearly all on metals, had a median error of 26% (0.53 eV; always guessing the measured median gives 15%), too strong in 21 of 26, with the right sign in 48 of 62 changes over 0.1 eV. Whether the flat cluster of six is the lower gave the observed wetting in 50 of 59 pairs, and wrongly said 'wets' in 9 and 'does not wet' in 0, while guessing that metals alone are wetted gets 50. No nitride, silica or passivated face was among these. A search of twice the effort from another seed, on 25 random pairs of this sort, ended over 0.1 eV lower for 8 of 129 structures and as much higher for 1 (by at most 1.2 eV, or 11% of that one's binding against free atoms). It found 6 forms that the first hadn't, and missed 3. With a denser mesh (and a metal one layer thicker) or a wider sheet, the binding per atom of 12 clusters of four against free atoms moved by at most 0.09 eV (2%). Heaped less flat moved by at most 0.11 eV (10% of its mean size), but for one case whose new search missed the lowest heap, by 2.0 eV.", "energies_eV": {"heaped less flat, for the whole cluster (positive if flat is lower)": {"r²SCAN+rVV10": 0.21, "PBEsol": 0.14, "rev-vdW-DF2": 0.15, "HSE06+D3(BJ)": 0.02}, "binding per atom, against lone adatoms": {"r²SCAN+rVV10": 0.96, "PBEsol": 1.07, "rev-vdW-DF2": 0.89, "HSE06+D3(BJ)": 0.88}, "binding of the last atom, against a lone adatom": {"r²SCAN+rVV10": 1.37, "PBEsol": 1.47, "rev-vdW-DF2": 1.22}, "energy per atom over the bulk metal": {"r²SCAN+rVV10": 1.07, "PBEsol": 1.08, "rev-vdW-DF2": 0.92}, "binding per atom, against free atoms": {"r²SCAN+rVV10": 3.06, "PBEsol": 2.99, "rev-vdW-DF2": 2.68, "HSE06+D3(BJ)": 2.55}, "binding against two clusters, of 4 and 2 atoms": {"r²SCAN+rVV10": 1.4, "PBEsol": 1.45, "rev-vdW-DF2": 1.1, "HSE06+D3(BJ)": 0.98}, "binding against two clusters, of 3 and 3 atoms": {"r²SCAN+rVV10": 1.46, "PBEsol": 1.55, "rev-vdW-DF2": 1.34}}, "agreement_on_the_sign": {"heaped less flat, for the whole cluster (positive if flat is lower)": "too close to tell, as a value is within 0.05 eV of zero", "binding per atom, against lone adatoms": "all 4 methods agree"}, "structures_in_r²SCAN+rVV10": {"surface_cell_ang": [[12.9, 0.0], [0.0, 10.39]], "flat": {"shape": "three-dimensional", "raised_atoms": 0, "distances_between_neighbours_ang": [2.33, 2.33, 2.34, 2.34, 2.38, 2.38, 2.48, 2.55, 2.56], "each_atom's_nearest_in_the_slab_ang": ["O 1.95", "O 1.92", "O 1.95", "Zn 2.62, Zn 2.76", "O 1.91", "Zn 2.62, Zn 2.77"], "heights_over_the_clean_slab's_highest_atom_but_H_ang": [1.43, 1.42, 1.43, 2.21, 1.73, 2.21], "largest_move_of_a_slab_atom_but_H_ang": 0.57, "bader_charge_e": 0.64, "atoms'_Hirshfeld_moments_muB": [0.0, 0.0, 0.0, 0.0, 0.0, 0.0], "moment_of_the_cell_muB": 0.0, "highest_filled_and_lowest_empty_level_on_the_mesh_from_the_vacuum_eV": [-4.56, -4.08], "binding_within_the_cluster_lifted_off_and_frozen_eV": 11.92, "binding_of_that_frozen_cluster_to_the_slab_eV": 6.46, "distance_to_its_periodic_image_ang": 6.6, "atoms_from_its_middle_ang": ["Cu -2.56 -1.18 -0.31", "Cu 0.00 -1.29 -0.32", "Cu 2.55 -1.19 -0.30", "Cu 1.24 0.58 0.47", "Cu 0.00 2.49 -0.01", "Cu -1.24 0.59 0.47"], "nearest_slab_atoms_ang": ["O 0.00 2.97 -1.86", "O -0.01 -2.49 -1.82", "O -3.20 -2.41 -1.67", "O 3.20 -2.41 -1.67", "Zn 0.00 0.90 -1.82", "Zn -3.10 0.84 -1.57", "Zn 3.09 0.84 -1.56", "Zn -1.62 -1.71 -2.70", "Zn 1.61 -1.71 -2.70", "O -1.57 0.23 -2.78", "O 1.57 0.23 -2.78", "Zn 4.86 -1.74 -2.53", "Zn -4.87 -1.74 -2.53", "Zn 1.70 3.36 -2.66", "Zn -1.71 3.36 -2.66"]}, "heaped": {"shape": "three-dimensional", "raised_atoms": 1, "distances_between_neighbours_ang": [2.3, 2.31, 2.33, 2.33, 2.37, 2.39, 2.39, 2.47, 2.47], "each_atom's_nearest_in_the_slab_ang": ["O 1.90", "Zn 2.62, Zn 2.62", "O 1.94", "O 1.94", "O 4.14", "O 1.90"], "heights_over_the_clean_slab's_highest_atom_but_H_ang": [1.81, 2.24, 1.45, 1.45, 3.75, 1.81], "largest_move_of_a_slab_atom_but_H_ang": 0.55, "bader_charge_e": 0.76, "atoms'_Hirshfeld_moments_muB": [0.0, 0.0, 0.0, 0.0, 0.0, 0.0], "moment_of_the_cell_muB": 0.0, "highest_filled_and_lowest_empty_level_on_the_mesh_from_the_vacuum_eV": [-4.07, -3.85], "binding_within_the_cluster_lifted_off_and_frozen_eV": 10.71, "binding_of_that_frozen_cluster_to_the_slab_eV": 7.45, "distance_to_its_periodic_image_ang": 6.6, "atoms_from_its_middle_ang": ["Cu 1.24 1.63 -0.27", "Cu 0.00 -0.37 0.15", "Cu -1.24 -2.18 -0.63", "Cu 1.23 -2.18 -0.64", "Cu -0.01 1.46 1.66", "Cu -1.23 1.64 -0.28"], "nearest_slab_atoms_ang": ["O -1.63 1.82 -2.13", "O 1.63 1.83 -2.12", "O 1.61 -3.45 -2.06", "O -1.61 -3.45 -2.06", "Zn -1.57 -0.20 -1.93", "Zn 1.58 -0.20 -1.93", "Zn 0.00 -2.67 -2.99", "Zn 3.24 -2.72 -2.91", "Zn -3.24 -2.72 -2.91", "Zn 0.00 2.34 -3.02", "O 0.00 -0.72 -3.10", "O -3.17 -0.77 -3.01", "O 3.17 -0.77 -3.01"]}}, "states_in_HSE06+D3(BJ)": {"flat": {"moment_of_the_cell_muB": 0.0, "highest_filled_and_lowest_empty_level_on_the_mesh_from_the_vacuum_eV": [-4.52, -3.62]}, "heaped": {"moment_of_the_cell_muB": 0.0, "highest_filled_and_lowest_empty_level_on_the_mesh_from_the_vacuum_eV": [-4.08, -3.51]}, "clean slab": {"band_edges_from_the_vacuum_on_a_2x2_mesh_through_Gamma_eV": [-6.7, -4.17]}, "D3's_part_of_heaped_less_flat_which_can_jump_with_coordination_eV": 0.17}, "lone_adatom": {"binding_against_the_free_atom_eV": {"r²SCAN+rVV10": 2.1, "PBEsol": 1.92, "rev-vdW-DF2": 1.79, "HSE06+D3(BJ)": 1.67}, "in_r²SCAN+rVV10": {"each_atom's_nearest_in_the_slab_ang": ["O 1.87"], "heights_over_the_clean_slab's_highest_atom_but_H_ang": [1.38], "largest_move_of_a_slab_atom_but_H_ang": 0.44, "bader_charge_e": 0.24, "atoms'_Hirshfeld_moments_muB": [0.6], "moment_of_the_cell_muB": 1.0, "highest_filled_and_lowest_empty_level_on_the_mesh_from_the_vacuum_eV": [-5.1, -4.19]}}, "free_atom's_unpaired_electrons": {"r²SCAN+rVV10": 1.0, "PBEsol": 1.0, "rev-vdW-DF2": 1.0, "HSE06+D3(BJ)": 1.0}, "bulk_metal_cohesive_energy_eV": {"r²SCAN+rVV10": 4.14, "PBEsol": 4.08, "rev-vdW-DF2": 3.6}, "clean_slab_in_r²SCAN+rVV10": {"band_edges_from_the_vacuum_on_a_2x2_mesh_through_Gamma_eV": [-5.91, -4.65]}, "other_runs": "Those of the lone adatom, the clean slab and the other references are in this pair's record of two atoms, and each smaller cluster's in its own.", "run_times": ["relaxations with a learned potential, and not DFT, 5 runs (134 atoms): 1 to 24 s each on one shared H100.", "search for a cluster's structures on the learned potential PET-MAD-S v1.6.0 (134 atoms): 873 s on 8 vCPUs (AMD EPYC).", "search for a cluster's structures on the learned potential PET-OMat-S v1.0.0 (134 atoms): 358 s on 8 vCPUs (Intel Xeon).", "r²SCAN+rVV10 points of a first look at a cluster, in the DFT code, 11 runs (134 atoms): 148 to 481 s each on 8 vCPUs (AMD EPYC, Intel Xeon).", "r²SCAN+rVV10 points of a first look at a cluster (first steps chosen on PET-MAD-S v1.6.0, corrected to them), in the DFT code, 7 runs (134 atoms): 180 to 289 s each on 8 vCPUs (AMD EPYC, Intel Xeon).", "r²SCAN+rVV10 points of a first look at a cluster (first steps chosen on PET-OMat-S v1.0.0, corrected to them), in the DFT code, 4 runs (134 atoms): 155 to 246 s each on 8 vCPUs (AMD EPYC).", "r²SCAN+rVV10 points that relax a cluster (first steps chosen on PET-MAD-S v1.6.0, corrected to them), in the DFT code, 4 runs (134 atoms): 71 to 164 s each on 8 vCPUs (Intel Xeon).", "r²SCAN+rVV10 points that relax a cluster, in the DFT code, 3 runs (134 atoms): 96 to 273 s each on 8 vCPUs (Intel Xeon).", "r²SCAN+rVV10 points that relax a cluster (first steps chosen on PET-OMat-S v1.0.0, corrected to them), in the DFT code (134 atoms): 55 s on 8 vCPUs (AMD EPYC).", "r²SCAN+rVV10 points that relax a cluster, with the search for lower states (first steps chosen on PET-MAD-S v1.6.0, corrected to them), in the DFT code, 2 runs (134 atoms): 631 to 825 s each on 16 vCPUs (AMD EPYC).", "PBEsol points that relax a cluster, with the search for lower states (first steps chosen on PET-MAD-S v1.6.0, corrected to them), in the DFT code, 2 runs (134 atoms): 746 to 855 s each on 16 vCPUs (Intel Xeon).", "rev-vdW-DF2 points that relax a cluster, with the search for lower states (first steps chosen on PET-MAD-S v1.6.0, corrected to them), in the DFT code, 2 runs (134 atoms): 756 to 948 s each on 16 vCPUs (Intel Xeon).", "HSE06+D3(BJ) single point of a cluster on its slab, with the search for lower states, in the DFT code, 2 runs (134 atoms): 79 to 85 s each on one H200.", "r²SCAN+rVV10 single points of a cluster lifted off its slab, with the search for lower states, in the DFT code, 2 runs (6 atoms): 83 to 121 s each on 8 vCPUs (AMD EPYC, Intel Xeon)."]}